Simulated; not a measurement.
{"material": "I-43d Bi₄Ge₃O₁₂(100) on Pnna GeAsSe(001)", "family": "junctions of semiconductors and insulators", "design": {"substrate": "GeAsSe", "film": "Bi4Ge3O12", "fit": 1}, "method": "One abrupt interface between two stoichiometric slabs in vacuum, at 0 K, with the film strained to the substrate. Indices are on the axes of each space group's standard setting. Each crystal was relaxed beforehand in r²SCAN+rVV10 in VASP. The learned potential PET-MAD ranked its faces and endings, and with D3 chose the arrangement, and but for magnetic metals and some other magnets set the film's thinning and inner displacements and each slab's far face, which DFT holds as they are. r²SCAN+rVV10 in our DFT code (PAW, 480 eV, dipole correction) relaxed up to 6 Å on each side of the interface, and the same atoms of each slab alone, for up to three pairs of endings. The values are those of the pair with the highest work of separation less the cost of its two cuts, which is the potential's less what the bare slabs gain in DFT. Band edges are those of the unstrained bulk crystals in HSE06, plus any spin–orbit shift, lined up by the atoms' potentials in each slab's middle, and followed to the interface along any field there. The spin–orbit shifts of Bi₄Ge₃O₁₂ are HSE06's own, on that build. They're how far the whole zone's edges move, against the mean potential, when the coupling is turned on. The spin–orbit shifts of GeAsSe are from r²SCAN in VASP.", "check_against_measurements": {"summary": "The valence offsets were compared with published measurements on 103 pairs, whatever face was measured, and the conduction offsets on 40, many of them derived from measured gaps. They were 0.91 and 0.93 eV off (root mean square). Half of the valence offsets were within 0.38 eV, but 19 missed by over 1 eV, and the worst by 3.9 eV. Sorted afterwards, those with a face that is said to be made neutral by a partly filled plane, or with a warning of a field, did no better than predicting no change, and those with a gap of over 6 eV were about 1.2 eV off. The work and the dipole are unchecked. About a fifth of the library was added after this comparison: most of its magnets, ordered alloys and semimetals, every crystal of over 24 atoms, and those with Pr, Nd or a noble gas.", "properties": {"valence offset": {"bar": "missed, with a mean error in a change of 0.92 eV, against a bar of 0.35 and 1.76 for predicting no change", "least_change_taken_as_resolved": "0.95 eV"}, "conduction offset": {"bar": "missed, with a mean error in a change of 0.70 eV, against a bar of 0.35 and 1.42 for predicting no change", "least_change_taken_as_resolved": "0.95 eV"}}}, "warnings": ["Only those faces of Bi₄Ge₃O₁₂ that have small cells were tried, so it may have one of lower energy.", "Nothing tests how far the two crystals would react in time, or whether this interface could be grown. Other faces, endings or oxygen contents can give very different values."], "caution": "Some of these results are doubtful; see the notes after them.", "substrate": {"formula": "GeAsSe", "space_group": "Pnna", "lattice_lengths_A": [5.091, 10.189, 11.843], "face": "(001)", "cells_in_the_ending": 1, "outer_planes_before_relaxing": "As₂Se₂, Ge₃ at 1.6 Å, Ge at 1.8 Å", "on_the_relaxed_bare_face": "each element's outermost atom lies at a depth of 0.0 Å for Se, 0.3 Å for As and 1.5 Å for Ge", "hse06_gap_eV": 2.21, "r2scan_rvv10_gap_without_spin_orbit_coupling_eV": 1.83, "spin_orbit_coupling_included": true, "bare_ionisation_energy_eV": 6.01, "bare_electron_affinity_eV": 3.8}, "film": {"formula": "Bi4Ge3O12", "space_group": "I-43d", "lattice_lengths_A": [10.468, 10.468, 10.468], "face": "(100)", "cells_in_the_ending": 1, "outer_planes_before_relaxing": "O, Ge at 1.3 Å, O₂ at 1.7 Å, Bi₂O₂ at 2.1 Å (the cut goes through a plane of GeO₄, and leaves it partly filled, with O)", "on_the_relaxed_bare_face": "each element's outermost atom lies at a depth of 0.0 Å for O, 1.2 Å for Ge and 1.4 Å for Bi", "note": "The lattice lengths are the unstrained crystal's, and the bare levels the strained film's.", "hse06_gap_eV": 4.44, "r2scan_rvv10_gap_without_spin_orbit_coupling_eV": 4.15, "spin_orbit_coupling_included": true, "bare_ionisation_energy_eV": null, "bare_electron_affinity_eV": null}, "fit": "1 cell of Bi₄Ge₃O₁₂(100) on 2 of GeAsSe(001), with [010] along [100], in 103.7 Å² and 229 atoms; the film is strained by −2.7% and −2.7% in the plane and +1.9% along its normal", "values": {"valence_offset_eV": -1.62, "conduction_offset_eV": 0.61, "work_of_separation_J_per_m2": 0.16, "shortest_distance_across_A": 1.76, "interface_dipole_eV": null, "alignment": "straddling (type I), with the lower conduction edge in GeAsSe and the higher valence edge in GeAsSe"}, "standard_errors": {}, "definitions": {"valence_offset_eV": "The film's valence edge less the substrate's.", "conduction_offset_eV": "The film's conduction edge less the substrate's.", "work_of_separation_J_per_m2": "The energy to part the interface into two relaxed slabs, with the film still strained.", "shortest_distance_across_A": "The shortest distance between an atom of the substrate and one of the film.", "interface_dipole_eV": "How far joining raises the film's levels against the substrate's, from where a common vacuum level puts them."}, "search": ["the learned potential PET-MAD, with D3's dispersion, relaxed 32 placings, and has a work of separation of 0.33 J/m² for this one", "GeAsSe ends, before relaxing and in one cell of its face, in As₂Se₂, Ge₃ at 1.6 Å, Ge at 1.8 Å", "Bi₄Ge₃O₁₂ ends, before relaxing and in one cell of its face, in O, Ge at 1.3 Å, O₂ at 1.7 Å, Bi₂O₂ at 2.1 Å (the cut goes through a plane of GeO₄, and leaves it partly filled, with O)"], "other_endings": [], "bonding": "shortest distance across 1.76 Å (O–As, the film's atom first); contacts within 1.17 times their covalent radii and 0.7 Å of both atoms' shortest: O–As 1.0 per nm² at 1.76 Å, Bi–Se 1.0 per nm² at 2.79 Å", "structure": {"cell_A": [[10.182, 0.0, 0.0], [0.0, 10.189, 0.0], [0.0, 0.0, 57.6]], "symbols": "Se Se As As Ge Ge Ge Ge As As Se Se Se Se As As Ge Ge Ge Ge As As Se Se Se Se As As Ge Ge Ge Ge As As Se Se Se Se As As Ge Ge Ge Ge As As Se Se Se Se As As Ge Ge Ge Ge As As Se Se Se Se As As Ge Ge Ge Ge As As Se Se Se Se As As Ge Ge Ge Ge As As Se Se Se Se As As Ge Ge Ge Ge As As Se Se O Ge O O O O Bi Bi Ge O O O Bi Bi O O O O Ge Ge O O O O Bi Bi Ge O O O O Bi Bi O O O O Ge Ge O O O O Bi Bi Ge O O O O Bi Bi O O O O Ge Ge O O O O Bi Bi Ge O O O O Bi Bi O O O O Ge Ge O O O O Bi Bi Ge O O O O Bi Bi O O O O Ge Ge O O O O Bi Bi Ge O O O O Bi Bi O O O O Ge Ge O O O O Bi Bi Ge O O O Bi Bi O O O O Ge O", "substrate_atoms": 96, "positions_from_the_learned_potential_A": [[4.74, 1.58, 7.16], [2.9, 8.61, 7.16], [0.4, 5.96, 7.44], [2.15, 4.23, 7.44], [3.82, 10.19, 8.65], [1.52, 7.64, 8.84], [1.03, 2.56, 8.84], [3.82, 5.1, 9.04], [0.41, 9.31, 10.24], [2.15, 0.88, 10.24], [4.72, 3.49, 10.52], [2.92, 6.7, 10.52], [0.36, 6.69, 13.14], [2.18, 3.5, 13.14], [4.69, 0.87, 13.38], [2.95, 9.32, 13.38], [1.27, 5.09, 14.63], [3.6, 2.55, 14.8], [4.04, 7.64, 14.8], [1.27, 0.0, 14.98], [4.69, 4.22, 16.23], [2.95, 5.97, 16.23], [0.36, 8.6, 16.46], [2.18, 1.59, 16.46], [4.73, 1.59, 19.06], [2.91, 8.6, 19.06], [0.4, 5.97, 19.3], [2.15, 4.22, 19.3], [3.82, 0.0, 20.55], [1.5, 7.64, 20.72], [1.05, 2.55, 20.72], [3.82, 5.09, 20.9], [0.4, 9.32, 22.15], [2.15, 0.87, 22.15], [4.73, 3.5, 22.39], [2.91, 6.69, 22.39], [0.33, 6.73, 25.12], [2.13, 3.46, 25.01], [4.66, 0.86, 25.22], [2.86, 9.34, 25.26], [1.07, 4.96, 26.46], [3.6, 2.51, 26.66], [4.11, 7.73, 26.58], [1.24, 0.01, 26.96], [4.86, 4.08, 28.08], [3.1, 5.75, 27.65], [0.27, 8.74, 28.51], [2.24, 1.61, 28.41], [9.83, 1.58, 7.16], [7.99, 8.61, 7.16], [5.49, 5.96, 7.44], [7.24, 4.23, 7.44], [8.91, 10.19, 8.65], [6.61, 7.64, 8.84], [6.12, 2.56, 8.84], [8.91, 5.1, 9.04], [5.5, 9.31, 10.24], [7.24, 0.88, 10.24], [9.81, 3.49, 10.52], [8.02, 6.7, 10.52], [5.46, 6.69, 13.14], [7.27, 3.5, 13.14], [9.78, 0.87, 13.38], [8.04, 9.32, 13.38], [6.36, 5.09, 14.63], [8.69, 2.55, 14.8], [9.13, 7.64, 14.8], [6.36, 0.0, 14.98], [9.78, 4.22, 16.23], [8.04, 5.97, 16.23], [5.46, 8.6, 16.46], [7.27, 1.59, 16.46], [9.82, 1.59, 19.06], [8.0, 8.6, 19.06], [5.49, 5.97, 19.3], [7.24, 4.22, 19.3], [8.91, 0.0, 20.55], [6.59, 7.64, 20.72], [6.14, 2.55, 20.72], [8.91, 5.09, 20.9], [5.49, 9.32, 22.15], [7.24, 0.87, 22.15], [9.82, 3.5, 22.39], [8.0, 6.69, 22.39], [5.54, 6.72, 25.0], [7.41, 3.58, 25.01], [9.77, 0.9, 25.36], [8.05, 9.31, 25.34], [6.46, 5.13, 26.5], [8.65, 2.56, 26.77], [9.14, 7.69, 26.84], [6.34, 0.05, 26.85], [9.75, 4.22, 28.25], [8.02, 5.98, 28.21], [5.35, 8.68, 28.37], [7.1, 1.7, 28.36], [2.55, 10.15, 50.44], [2.47, 0.13, 48.8], [0.72, 9.62, 48.15], [9.05, 6.95, 48.63], [5.26, 7.1, 47.82], [3.78, 9.52, 47.86], [3.23, 7.19, 48.11], [6.02, 9.17, 48.11], [9.79, 8.25, 47.74], [2.21, 1.56, 47.76], [6.11, 1.14, 47.61], [3.05, 5.15, 47.54], [0.25, 1.47, 46.95], [9.02, 5.22, 47.03], [8.1, 3.24, 47.38], [0.58, 3.74, 46.99], [0.66, 7.27, 46.71], [8.43, 9.1, 46.96], [2.03, 4.5, 46.32], [7.04, 2.12, 46.55], [3.24, 7.49, 45.92], [5.8, 9.16, 45.95], [3.24, 3.63, 45.4], [5.79, 2.87, 45.55], [5.26, 4.99, 45.49], [3.81, 1.54, 45.58], [4.53, 8.34, 45.08], [1.26, 5.36, 44.98], [8.01, 1.28, 45.3], [1.53, 1.48, 45.12], [7.49, 5.19, 45.16], [7.95, 9.28, 44.84], [1.21, 7.52, 44.64], [10.09, 9.68, 44.71], [9.22, 7.13, 44.5], [5.26, 7.05, 44.13], [3.77, 9.61, 44.15], [8.33, 5.84, 43.75], [0.71, 0.7, 43.75], [5.31, 4.48, 43.37], [3.69, 2.01, 43.37], [10.01, 2.01, 43.01], [9.17, 4.49, 43.01], [7.86, 2.41, 42.89], [1.14, 4.08, 42.89], [4.5, 3.25, 42.43], [7.48, 6.59, 42.43], [1.52, 10.09, 42.43], [1.16, 6.23, 42.43], [7.84, 0.26, 42.43], [5.33, 6.61, 41.98], [3.67, 10.07, 41.98], [3.26, 7.92, 41.85], [5.74, 8.76, 41.85], [5.73, 2.43, 41.49], [3.27, 4.06, 41.49], [7.06, 9.62, 41.1], [1.94, 7.06, 41.1], [8.29, 2.58, 40.73], [0.71, 3.91, 40.73], [8.32, 8.72, 40.3], [0.68, 7.96, 40.31], [0.22, 10.08, 40.21], [8.77, 6.61, 40.2], [9.59, 3.25, 39.77], [6.37, 0.3, 39.74], [2.62, 6.19, 39.74], [6.65, 6.46, 39.79], [2.35, 0.03, 39.79], [2.76, 4.06, 39.33], [6.23, 2.43, 39.33], [4.87, 4.52, 39.22], [4.12, 1.97, 39.22], [0.06, 1.94, 38.8], [8.93, 4.55, 38.8], [3.22, 0.71, 38.43], [5.78, 5.78, 38.43], [0.22, 9.58, 38.04], [8.78, 7.11, 38.03], [4.92, 7.1, 37.68], [4.08, 9.58, 37.68], [2.77, 7.51, 37.56], [6.23, 9.18, 37.56], [9.59, 8.34, 37.1], [2.39, 1.5, 37.1], [6.61, 4.99, 37.1], [6.25, 1.14, 37.1], [2.75, 5.36, 37.1], [0.24, 1.51, 36.65], [8.76, 4.98, 36.65], [8.35, 2.82, 36.52], [0.65, 3.67, 36.52], [0.75, 7.64, 36.18], [8.34, 9.16, 36.17], [1.97, 4.52, 35.79], [7.01, 1.96, 35.79], [3.27, 7.54, 35.34], [5.74, 9.24, 35.36], [3.22, 3.68, 34.91], [5.78, 2.84, 34.9], [5.31, 5.04, 34.9], [3.58, 1.54, 34.79], [4.52, 8.38, 34.44], [1.22, 5.31, 34.38], [7.73, 1.11, 34.4], [1.42, 1.63, 34.23], [7.46, 4.92, 34.39], [7.82, 9.09, 34.05], [1.14, 7.61, 34.03], [10.01, 9.56, 33.84], [9.22, 7.01, 34.31], [5.51, 7.14, 33.68], [3.55, 9.58, 33.58], [8.41, 5.89, 33.25], [0.59, 0.69, 32.95], [5.26, 4.67, 32.79], [3.77, 2.03, 32.56], [9.64, 1.85, 32.25], [9.18, 4.47, 32.52], [7.65, 2.72, 32.69], [1.08, 3.96, 32.59], [4.61, 3.41, 31.79], [7.86, 6.95, 32.02], [1.58, 10.18, 31.73], [1.15, 5.89, 31.66], [5.79, 7.19, 31.47], [3.76, 10.07, 31.46], [3.47, 7.45, 31.59], [5.81, 9.21, 31.91], [5.99, 2.68, 31.03], [3.3, 4.37, 30.97], [2.69, 6.08, 30.87], [2.52, 6.43, 29.16]], "relaxed_positions_A": [[4.74, 1.58, 7.16], [2.9, 8.61, 7.16], [0.4, 5.96, 7.44], [2.15, 4.23, 7.44], [3.82, 10.19, 8.65], [1.52, 7.64, 8.84], [1.03, 2.56, 8.84], [3.82, 5.1, 9.04], [0.41, 9.31, 10.24], [2.15, 0.88, 10.24], [4.72, 3.49, 10.52], [2.92, 6.7, 10.52], [0.36, 6.69, 13.14], [2.18, 3.5, 13.14], [4.69, 0.87, 13.38], [2.95, 9.32, 13.38], [1.27, 5.09, 14.63], [3.6, 2.55, 14.8], [4.04, 7.64, 14.8], [1.27, 0.0, 14.98], [4.69, 4.22, 16.23], [2.95, 5.97, 16.23], [0.36, 8.6, 16.46], [2.18, 1.59, 16.46], [4.73, 1.59, 19.06], [2.91, 8.6, 19.06], [0.4, 5.97, 19.3], [2.15, 4.22, 19.3], [3.82, 0.0, 20.55], [1.5, 7.64, 20.72], [1.05, 2.55, 20.72], [3.82, 5.09, 20.9], [0.4, 9.32, 22.15], [2.15, 0.87, 22.15], [4.73, 3.5, 22.39], [2.91, 6.69, 22.39], [0.33, 6.84, 25.03], [2.22, 3.54, 24.96], [4.68, 0.91, 25.14], [2.94, 9.39, 25.23], [1.17, 5.11, 26.34], [3.67, 2.57, 26.61], [4.29, 7.88, 26.57], [1.33, 0.04, 26.94], [4.87, 4.19, 28.06], [3.19, 5.89, 27.54], [0.33, 8.77, 28.47], [2.28, 1.7, 28.35], [9.83, 1.58, 7.16], [7.99, 8.61, 7.16], [5.49, 5.96, 7.44], [7.24, 4.23, 7.44], [8.91, 10.19, 8.65], [6.61, 7.64, 8.84], [6.12, 2.56, 8.84], [8.91, 5.1, 9.04], [5.5, 9.31, 10.24], [7.24, 0.88, 10.24], [9.81, 3.49, 10.52], [8.02, 6.7, 10.52], [5.46, 6.69, 13.14], [7.27, 3.5, 13.14], [9.78, 0.87, 13.38], [8.04, 9.32, 13.38], [6.36, 5.09, 14.63], [8.69, 2.55, 14.8], [9.13, 7.64, 14.8], [6.36, 0.0, 14.98], [9.78, 4.22, 16.23], [8.04, 5.97, 16.23], [5.46, 8.6, 16.46], [7.27, 1.59, 16.46], [9.82, 1.59, 19.06], [8.0, 8.6, 19.06], [5.49, 5.97, 19.3], [7.24, 4.22, 19.3], [8.91, 0.0, 20.55], [6.59, 7.64, 20.72], [6.14, 2.55, 20.72], [8.91, 5.09, 20.9], [5.49, 9.32, 22.15], [7.24, 0.87, 22.15], [9.82, 3.5, 22.39], [8.0, 6.69, 22.39], [5.66, 6.72, 25.01], [7.51, 3.47, 25.26], [9.82, 0.98, 25.43], [8.11, 9.42, 25.26], [6.56, 5.16, 26.56], [8.85, 2.59, 27.07], [9.15, 7.8, 26.77], [6.51, 0.45, 26.84], [9.98, 4.43, 28.23], [8.15, 6.08, 28.21], [5.54, 8.87, 28.27], [7.45, 2.14, 28.96], [2.47, 10.07, 50.13], [2.38, 0.05, 48.5], [0.64, 9.54, 47.84], [8.97, 6.87, 48.32], [5.17, 7.02, 47.52], [3.69, 9.44, 47.55], [3.14, 7.12, 47.8], [5.93, 9.1, 47.81], [9.71, 8.17, 47.44], [2.13, 1.49, 47.46], [6.03, 1.07, 47.31], [2.96, 5.07, 47.23], [0.17, 1.4, 46.65], [8.93, 5.14, 46.73], [8.02, 3.17, 47.07], [0.5, 3.67, 46.68], [0.58, 7.19, 46.41], [8.35, 9.02, 46.65], [1.95, 4.42, 46.02], [6.96, 2.04, 46.25], [3.16, 7.41, 45.62], [5.72, 9.09, 45.64], [3.16, 3.55, 45.1], [5.71, 2.79, 45.24], [5.17, 4.92, 45.18], [3.72, 1.46, 45.27], [4.44, 8.26, 44.77], [1.17, 5.28, 44.68], [7.93, 1.21, 44.99], [1.45, 1.4, 44.82], [7.41, 5.11, 44.86], [7.86, 9.2, 44.53], [1.12, 7.44, 44.34], [10.01, 9.6, 44.4], [9.14, 7.06, 44.2], [5.18, 6.98, 43.83], [3.68, 9.54, 43.85], [8.24, 5.77, 43.44], [0.63, 0.63, 43.45], [5.23, 4.41, 43.07], [3.6, 1.94, 43.06], [9.93, 1.93, 42.71], [9.08, 4.41, 42.71], [7.78, 2.34, 42.58], [1.06, 4.01, 42.58], [4.42, 3.17, 42.13], [7.4, 6.52, 42.13], [1.43, 10.01, 42.13], [1.07, 6.16, 42.13], [7.76, 0.19, 42.12], [5.25, 6.53, 41.67], [3.58, 10.0, 41.67], [3.18, 7.84, 41.55], [5.65, 8.69, 41.55], [5.65, 2.35, 41.19], [3.18, 3.98, 41.19], [6.98, 9.55, 40.8], [1.86, 6.98, 40.8], [8.21, 2.51, 40.42], [0.62, 3.83, 40.42], [8.23, 8.64, 40.0], [0.6, 7.89, 40.0], [0.14, 10.0, 39.9], [8.69, 6.53, 39.9], [9.5, 3.17, 39.46], [6.29, 0.23, 39.44], [2.53, 6.11, 39.43], [6.57, 6.38, 39.48], [2.26, -0.04, 39.49], [2.68, 3.98, 39.03], [6.15, 2.36, 39.02], [4.79, 4.45, 38.92], [4.04, 1.9, 38.92], [-0.02, 1.87, 38.5], [8.85, 4.47, 38.5], [3.13, 0.64, 38.13], [5.7, 5.7, 38.12], [0.13, 9.5, 37.73], [8.7, 7.03, 37.73], [4.84, 7.03, 37.37], [3.99, 9.51, 37.38], [2.69, 7.43, 37.25], [6.15, 9.1, 37.25], [9.51, 8.27, 36.79], [2.31, 1.42, 36.8], [6.53, 4.92, 36.8], [6.16, 1.06, 36.79], [2.67, 5.28, 36.79], [0.16, 1.44, 36.34], [8.67, 4.9, 36.34], [8.27, 2.75, 36.21], [0.56, 3.59, 36.21], [0.65, 7.58, 35.86], [8.27, 9.08, 35.88], [1.89, 4.44, 35.49], [6.95, 1.87, 35.44], [3.19, 7.48, 35.07], [5.69, 9.08, 35.11], [3.1, 3.57, 34.6], [5.63, 2.76, 34.72], [5.27, 4.9, 34.54], [3.52, 1.43, 34.61], [4.45, 8.28, 34.15], [1.12, 5.25, 34.12], [7.66, 1.02, 34.08], [1.33, 1.44, 34.05], [7.38, 4.95, 34.22], [7.71, 9.07, 33.75], [1.03, 7.52, 33.68], [9.92, 9.44, 33.41], [9.16, 6.9, 33.91], [5.44, 7.05, 33.35], [3.62, 9.58, 33.3], [8.27, 5.76, 32.94], [0.62, 0.57, 32.64], [5.46, 4.38, 32.38], [3.53, 2.01, 32.46], [9.76, 1.78, 31.89], [9.02, 4.29, 32.27], [7.74, 2.5, 31.71], [0.98, 3.86, 32.37], [4.41, 3.27, 31.55], [7.7, 6.72, 31.65], [1.66, 10.14, 31.44], [0.96, 5.84, 31.46], [5.68, 7.22, 31.16], [3.88, 10.28, 31.18], [3.38, 7.29, 31.59], [5.88, 9.22, 31.68], [5.24, 2.11, 30.58], [3.07, 4.3, 30.91], [2.54, 6.04, 30.76], [2.48, 6.44, 29.05]], "largest_force_eV_per_A": 0.205}, "notes_on_the_results": {"warnings": ["Bi₄Ge₃O₁₂'s bare levels, and so the dipole, are those of its partly filled plane, and may be far from a real surface's. So may the line-up, where the crystals hardly bond.", "The joined cell has rearranged, moving an atom of Ge in Bi₄Ge₃O₁₂ by 1.3 Å, and another search could end elsewhere.", "Alone, the slab of Bi₄Ge₃O₁₂ has rearranged, moving an atom of O by 1.6 Å. Its bare levels are that slab's, and the work is measured against it.", "In the joined cell, through much of the slab of Bi₄Ge₃O₁₂, some distances between neighbours have changed by about 0.4 Å beyond any strain, so it may no longer have the structure that is named.", "The comparison with measurements had no search of the whole zone, and took every spin–orbit shift from r²SCAN, so it doesn't test how the edges of GeAsSe and Bi₄Ge₃O₁₂ are found here."], "why_null": "Values of bare_ionisation_energy_eV, bare_electron_affinity_eV and interface_dipole_eV that aren't known to be sound are left out."}, "run_times": ["structure search with the learned potential PET-MAD and D3 (229 atoms): 786 s on 16 vCPUs (Intel Xeon).", "r²SCAN+rVV10 potentials and edges of a bulk crystal in our DFT code, 2 runs (24 to 38 atoms): 28 to 32 s each on 16 vCPUs (AMD EPYC, Intel Xeon).", "HSE06 band edges of a bulk crystal in our DFT code, 2 runs (24 to 38 atoms): 33 to 45 s each on 60 vCPUs (AMD EPYC, Intel Xeon).", "r²SCAN+rVV10 relaxation of a slab in our DFT code, 5 runs (96 to 229 atoms): 78 to 3,808 s each on 16 vCPUs (AMD EPYC).", "r²SCAN+rVV10 single point of a slab in our DFT code, 3 runs (96 to 229 atoms): 67 to 271 s each on 16 vCPUs (AMD EPYC).", "HSE06 band edges of GeAsSe, at listed points and over the zone, in our DFT code (24 atoms): 42 s on 16 vCPUs (Intel Xeon).", "HSE06 band edges of Bi₄Ge₃O₁₂, at listed points and over the zone, in our DFT code (38 atoms): 43 s on 16 vCPUs (AMD EPYC).", "HSE06 band edges of Bi₄Ge₃O₁₂ over the zone, without and with spin–orbit coupling, each started from r²SCAN, in our DFT code (38 atoms): 4,048 s on 16 vCPUs (Intel Xeon)."]}